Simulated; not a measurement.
{"formula": "Ra4Te3Se", "space_group": "Cmmm", "property": "orbital make-up of the electronic states", "method": {"name": "r²SCAN+rVV10, with Löwdin's projections of the states", "program": "our DFT code", "known_error": "In our tests on 61 crystals, our DFT code and VASP agreed within 0.05 eV on a centre and 1 point on a share nine times in ten, but another choice of orbitals often changes a share by 10 to 60% of itself, and typically moves a centre by 0.1 eV, or by 0.3 for an early metal's d and 0.7 for a metal's p."}, "notes": ["Our DFT code projects the states on free atoms' orbitals, made orthogonal by Löwdin's method, and our own script averages over energy, so counts and shares are approximate.", "A shell's centre is the mean energy of the middle 80% of its filled states, over all its element's atoms, and its marks are the means around their 10% and 90% points. Its count includes its share of the bonds, so a formally empty shell has one too.", "Energies are from the valence-band top, and states are counted down to −17 eV. A shell may have gaps between its marks, so its centre is a mean and needn't be a level. Weight in a distant band can pull a mark far out, and the centre too.", "The shares of the highest filled and the lowest empty state are means over any states that are degenerate with them. Those within 0.3 eV can differ, since a flatter band nearby can outweigh that state.", "The rest of the states lies in shells that aren't named, such as most elements' outer s, or in no orbital, as between the atoms. Most metals' empty p shells aren't projected on, so their neighbours' counts and shares take in part of that weight.", "The empty d shell of Ra is projected on for the shares, and not for the counts.", "The d shell of Ra is wide enough to take in part of the neighbours' states, so its weight in the filled states can be too high.", "These states are calculated without spin–orbit coupling, which would split Se 4p and Te 5p.", "The remaining notes are on the crystal's structure and ground state.", "Nearly all the compounds of Ra from which the hull is built are copies of like elements' compounds, so a missing competing phase is likelier than usual.", "The gap in r²SCAN+rVV10 is typically 20 to 30% too narrow, by our tests.", "With spin–orbit coupling a gap in r²SCAN+rVV10 is usually too narrow, so it needn't be nearer the real one than the gap without."], "structure": {"cell": {"a": 10.067, "b": 14.228, "c": 5.028}, "sites": [["Ra", "4g", 0.2404, 0, 0], ["Ra", "4j", 0, 0.2448, 0.5], ["Te", "2c", 0.5, 0, 0.5], ["Te", "4e", 0.25, 0.25, 0], ["Se", "2d", 0, 0, 0.5]], "relaxed_in": "r²SCAN+rVV10", "starting_structure": "a guess, made by putting other elements into another crystal's structure, with its cell estimated from like compounds, by learned potentials and a fit to DFT's volumes"}, "values": {"filled_shells": {"Te 5s": {"electrons_per_atom": 1.9, "centre_eV": -9.16, "lower_mark_eV": -11.2, "upper_mark_eV": -8.8}, "Te 5p": {"electrons_per_atom": 5.4, "centre_eV": -0.79, "lower_mark_eV": -1.6, "upper_mark_eV": -0.3}, "Se 4p": {"electrons_per_atom": 5.5, "centre_eV": -0.97, "lower_mark_eV": -1.6, "upper_mark_eV": -0.5}}, "shares_within_0.3_eV_of_the_valence_band_top_percent": {"Te 5p": 75, "Se 4p": 13, "Ra 6d": 9, "the rest": 3}, "shares_within_0.3_eV_of_the_conduction_band_bottom_percent": {"Ra 6d": 95, "Te 5p": 2, "Se 4p": 1, "the rest": 2}, "shares_of_the_highest_filled_state_percent": {"Te 5p": 81, "Se 4p": 14, "Ra 6d": 2, "the rest": 3}, "shares_of_the_lowest_empty_state_percent": {"Ra 6d": 98, "the rest": 2}}, "ground_state": {"method": "r²SCAN+rVV10", "program": "our DFT code", "energy_above_hull_meV_per_atom": 14, "magnetic_order": "none"}, "run_times": {"this_property": ["Our DFT code, r²SCAN+rVV10 single point with density of states, 2 runs (8 atoms, 45 k-points, 539-point k-mesh for the density of states): 33 to 46 s each on 16 vCPUs (Intel Xeon).", "Of these, the runs added for the analysis of the shells (methods run: r²SCAN+rVV10) used 8.8 vCPU-minutes.", "Of these, the runs added for the analysis of the band edges (methods run: r²SCAN+rVV10) used 12 vCPU-minutes.", "A calculation may also rest on runs that weren't added for it."]}}